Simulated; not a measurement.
{"material": "Cmcm ZrSi(111) on P6₃/mmc BN(0001)", "family": "metals on semiconductors and insulators", "design": {"substrate": "BN", "film": "ZrSi", "fit": 1}, "method": "One abrupt interface between two stoichiometric slabs in vacuum, at 0 K, with the film strained to the substrate. Indices are on the axes of each space group's standard setting. Each crystal was relaxed beforehand in r²SCAN+rVV10 in VASP. The learned potential PET-MAD ranked its faces and endings, and with D3 chose the arrangement, and but for magnetic metals and some other magnets set the film's thinning and inner displacements and each slab's far face, which DFT holds as they are. r²SCAN+rVV10 in our DFT code (PAW, 480 eV, dipole correction) relaxed up to 6 Å on each side of the interface, and the same atoms of each slab alone, for up to three pairs of endings. The values are those of the pair with the highest work of separation less the cost of its two cuts, which is the potential's less what the bare slabs gain in DFT. Band edges are those of the unstrained bulk crystals in HSE06, plus any spin–orbit shift from r²SCAN in VASP, lined up by the atoms' potentials in each slab's middle, and followed to the interface along any field there.", "check_against_measurements": {"summary": "The barriers were compared with published measurements on 249 pairs, whatever face was measured and with a pair's two barriers related by its measured gap, and were 0.45 eV off for electrons and 0.53 for holes (root mean square), with the largest misses on wide gaps. Their differences between two substrates under one metal beat predicting none, though for electrons only narrowly without the gaps of over 5 eV, but those between two metals on one substrate didn't: they were 0.44 eV off against 0.38, though 70% of those measured at 0.2 eV or more had the right sign. The works were compared with those of 62 pairs, mostly from liquid drops on ceramics or glass and then raised by 28% (the median by which the solid metals' calculated surface energies exceed their liquids' measured surface tensions), and were 0.76 J/m² too high on average, most of all on nitrides, SiC and diamond, and their differences were worse than predicting none (1.04 against 0.54 J/m²). The dipole is unchecked. Where two metals' barriers were calculated to differ by 0.65 eV or more, the measured difference was typically a third of that, so a ranking of metals is the calculation's, and may not hold in real contacts. The 25 electron barriers that were calculated at 0.6 eV or less, with 1.5 eV or more for holes, were 0.5 eV too low on average. About a fifth of the library was added after this comparison: most of its magnets, ordered alloys and semimetals, every crystal of over 24 atoms, and those with Pr, Nd or a noble gas. Eleven electron barriers with those metals, seven of them Cr's, were then 0.77 eV off, or 0.43 without Cr on BN, which was 2.2 eV too low. Three more were stopped unfinished.", "properties": {"electron barrier": {"bar": "missed, with an error in a change of substrate of 0.63 eV, against a bar of 0.40 and 1.31 for predicting no change", "least_change_taken_as_resolved": "0.65 eV"}, "hole barrier": {"bar": "missed, with an error in a change of substrate of 0.80 eV, against a bar of 0.40 and 1.71 for predicting no change", "least_change_taken_as_resolved": "0.8 eV"}}, "failed": {"a barrier's change between two metals on one substrate": "an error of 0.44 eV, against a bar of 0.40 and 0.38 for predicting no change", "work of separation": "an error in a change of 1.04 J/m², against a bar of 0.45 and 0.54 for predicting no change"}}, "known_limit": "Against measurements of liquid metals on crystals with a gap, this method's works of separation did worse than predicting no change. They are those of ideal, clean faces, and can be many times the measured ones, above all on diamond, SiC and nitrides.", "warnings": ["Nothing tests how far the two crystals would react in time, or whether this interface could be grown. Other faces, endings or oxygen contents can give very different values."], "substrate": {"formula": "BN", "space_group": "P6_3/mmc", "lattice_lengths_A": [2.502, 2.502, 6.471], "face": "(0001)", "cells_in_the_ending": 1, "outer_planes_before_relaxing": "BN, BN at 3.2 Å", "on_the_relaxed_bare_face": "each element's outermost atom lies at a depth of 0.0 Å for B and 0.0 Å for N", "hse06_gap_eV": 5.52, "r2scan_rvv10_gap_without_spin_orbit_coupling_eV": 4.72, "spin_orbit_coupling_included": false, "bare_ionisation_energy_eV": 6.58, "bare_electron_affinity_eV": 1.07}, "film": {"formula": "ZrSi", "space_group": "Cmcm", "lattice_lengths_A": [3.763, 9.933, 3.751], "face": "(111)", "cells_in_the_ending": 1, "outer_planes_before_relaxing": "ZrSi, ZrSi at 0.8 Å, ZrSi at 2.7 Å", "on_the_relaxed_bare_face": "each element's outermost atom lies at a depth of 0.0 Å for Si and 0.3 Å for Zr", "note": "The lattice lengths are the unstrained crystal's, and the bare levels the strained film's.", "bare_work_function_eV": 4.22}, "fit": "3 cells of ZrSi(111) on 16 of BN(0001), with [3-1-2] along [10-10], in 86.8 Å² and 252 atoms; the film is strained by +3.2% and +2.6% in the plane and −0.9% along its normal", "values": {"electron_barrier_eV": 2.62, "hole_barrier_eV": 2.89, "work_of_separation_J_per_m2": 0.36, "shortest_distance_across_A": 3.42, "interface_dipole_eV": 0.53}, "standard_errors": {}, "definitions": {"electron_barrier_eV": "The substrate's conduction edge less the Fermi level.", "hole_barrier_eV": "The Fermi level less the substrate's valence edge.", "work_of_separation_J_per_m2": "The energy to part the interface into two relaxed slabs, with the film still strained.", "shortest_distance_across_A": "The shortest distance between an atom of the substrate and one of the film.", "interface_dipole_eV": "How far joining raises the film's levels against the substrate's, from where a common vacuum level puts them."}, "search": ["the learned potential PET-MAD, with D3's dispersion, relaxed 32 placings, and has a work of separation of 0.32 J/m² for this one", "BN ends, before relaxing and in one cell of its face, in BN, BN at 3.2 Å", "ZrSi ends, before relaxing and in one cell of its face, in ZrSi, ZrSi at 0.8 Å, ZrSi at 2.7 Å"], "other_endings": [], "bonding": "shortest distance across 3.42 Å (Si–N, the film's atom first); contacts within 1.17 times their covalent radii and 0.7 Å of both atoms' shortest: none", "structure": {"cell_A": [[-7.507, 4.334, 0.0], [-8.758, -6.501, 0.0], [0.0, 0.0, 44.8]], "symbols": "B N B N B N B N B N B N B N B N B N B N B N B N B N B N B N B N B N B N B N B N B N B N B N B N B N B N B N B N B N B N B N B N B N B N B N B N B N B N B N B N B N B N B N B N B N B N B N B N B N B N B N B N B N B N B N B N B N B N B N B N B N B N B N B N B N B N B N B N B N B N B N B N B N B N B N B N B N B N B N B N B N B N B N B N B N B N B N B N B N B N B N B N B N B N B N B N Si Zr Zr Si Si Zr Zr Si Si Zr Zr Si Si Zr Zr Si Si Zr Zr Si Si Zr Zr Si Si Zr Zr Si Si Zr Zr Si Si Zr Zr Si Si Zr Zr Si Si Zr Zr Si Si Zr Zr Si Si Zr Zr Si Si Zr Zr Si Si Zr Zr Si", "substrate_atoms": 192, "positions_from_the_learned_potential_A": [[-13.75, -0.72, 6.82], [-12.49, -1.44, 6.82], [-12.52, -1.45, 10.14], [-13.77, -0.73, 10.14], [-13.76, -0.72, 13.51], [-12.51, -1.44, 13.51], [-12.51, -1.44, 16.75], [-13.76, -0.72, 16.75], [-13.76, -0.73, 20.11], [-12.51, -1.45, 20.11], [-12.52, -1.46, 23.37], [-13.77, -0.74, 23.38], [-9.99, -2.89, 6.82], [-8.74, -3.61, 6.82], [-8.77, -3.62, 10.14], [-10.02, -2.9, 10.14], [-10.01, -2.89, 13.51], [-8.76, -3.61, 13.51], [-8.76, -3.61, 16.75], [-10.01, -2.89, 16.75], [-10.01, -2.89, 20.11], [-8.76, -3.62, 20.11], [-8.76, -3.63, 23.38], [-10.02, -2.91, 23.4], [-11.24, -0.72, 6.82], [-9.99, -1.44, 6.82], [-10.02, -1.45, 10.14], [-11.27, -0.73, 10.14], [-11.26, -0.72, 13.51], [-10.01, -1.44, 13.51], [-10.01, -1.44, 16.75], [-11.26, -0.72, 16.75], [-11.26, -0.73, 20.11], [-10.01, -1.45, 20.11], [-10.02, -1.46, 23.36], [-11.27, -0.74, 23.34], [-4.99, -2.89, 6.82], [-11.24, 0.72, 6.82], [-11.27, 0.71, 10.14], [-5.01, -2.9, 10.14], [-5.0, -2.89, 13.51], [-11.26, 0.72, 13.51], [-11.26, 0.72, 16.75], [-5.0, -2.89, 16.75], [-5.0, -2.9, 20.1], [-11.26, 0.72, 20.11], [-11.26, 0.7, 23.37], [-5.01, -2.91, 23.42], [-7.49, -2.89, 6.82], [-6.24, -3.61, 6.82], [-6.27, -3.62, 10.14], [-7.52, -2.9, 10.14], [-7.51, -2.89, 13.51], [-6.26, -3.61, 13.51], [-6.26, -3.61, 16.75], [-7.51, -2.89, 16.75], [-7.51, -2.9, 20.11], [-6.25, -3.62, 20.11], [-6.26, -3.64, 23.38], [-7.51, -2.91, 23.37], [-8.74, -0.72, 6.82], [-7.49, -1.44, 6.82], [-7.52, -1.45, 10.14], [-8.77, -0.73, 10.14], [-8.76, -0.72, 13.51], [-7.51, -1.44, 13.51], [-7.51, -1.44, 16.75], [-8.76, -0.72, 16.75], [-8.75, -0.73, 20.11], [-7.51, -1.45, 20.11], [-7.51, -1.47, 23.35], [-8.77, -0.74, 23.36], [-9.99, 1.44, 6.82], [-8.74, 0.72, 6.82], [-8.77, 0.71, 10.14], [-10.02, 1.44, 10.14], [-10.01, 1.44, 13.51], [-8.76, 0.72, 13.51], [-8.76, 0.72, 16.75], [-10.01, 1.44, 16.75], [-10.01, 1.44, 20.11], [-8.76, 0.71, 20.11], [-8.77, 0.7, 23.36], [-10.02, 1.43, 23.36], [-6.24, -0.72, 6.82], [-4.99, -1.44, 6.82], [-5.01, -1.45, 10.14], [-6.27, -0.73, 10.14], [-6.26, -0.72, 13.51], [-5.0, -1.44, 13.51], [-5.0, -1.44, 16.75], [-6.26, -0.72, 16.75], [-6.25, -0.73, 20.1], [-5.0, -1.45, 20.1], [-5.01, -1.46, 23.37], [-6.26, -0.74, 23.33], [-7.49, 1.44, 6.82], [-6.24, 0.72, 6.82], [-6.27, 0.71, 10.14], [-7.52, 1.44, 10.14], [-7.51, 1.44, 13.51], [-6.26, 0.72, 13.51], [-6.26, 0.72, 16.75], [-7.51, 1.44, 16.75], [-7.5, 1.44, 20.11], [-6.26, 0.71, 20.1], [-6.26, 0.7, 23.36], [-7.52, 1.43, 23.38], [-1.23, -0.72, 6.82], [-7.49, 2.89, 6.82], [-7.52, 2.88, 10.14], [-1.26, -0.73, 10.14], [-1.25, -0.72, 13.51], [-7.51, 2.89, 13.51], [-7.51, 2.89, 16.75], [-1.25, -0.72, 16.75], [-1.25, -0.73, 20.11], [-7.5, 2.88, 20.1], [-7.51, 2.87, 23.37], [-1.26, -0.74, 23.37], [-3.74, -0.72, 6.82], [-2.49, -1.44, 6.82], [-2.51, -1.45, 10.14], [-3.76, -0.73, 10.14], [-3.75, -0.72, 13.51], [-2.5, -1.44, 13.51], [-2.5, -1.44, 16.75], [-3.75, -0.72, 16.75], [-3.75, -0.73, 20.1], [-2.5, -1.45, 20.11], [-2.51, -1.47, 23.36], [-3.76, -0.74, 23.35], [-4.99, 1.44, 6.82], [-3.74, 0.72, 6.82], [-3.76, 0.71, 10.14], [-5.01, 1.44, 10.14], [-5.0, 1.44, 13.51], [-3.75, 0.72, 13.51], [-3.75, 0.72, 16.75], [-5.0, 1.44, 16.75], [-5.0, 1.44, 20.11], [-3.75, 0.71, 20.1], [-3.76, 0.71, 23.35], [-5.01, 1.43, 23.36], [-15.0, -2.89, 6.82], [-13.75, -3.61, 6.82], [-5.01, 2.88, 10.14], [-6.27, 3.6, 10.14], [-6.26, 3.61, 13.51], [-13.76, -3.61, 13.51], [-13.76, -3.61, 16.75], [-6.26, 3.61, 16.75], [-6.25, 3.6, 20.1], [-5.0, 2.88, 20.11], [-5.01, 2.87, 23.38], [-6.26, 3.59, 23.37], [-11.24, -5.06, 6.82], [-9.99, -5.78, 6.82], [-1.26, 0.71, 10.14], [-2.51, 1.44, 10.14], [-2.5, 1.44, 13.51], [-10.01, -5.78, 13.51], [-10.01, -5.78, 16.75], [-2.5, 1.44, 16.75], [-2.5, 1.44, 20.1], [-1.25, 0.71, 20.1], [-1.26, 0.71, 23.37], [-2.51, 1.43, 23.36], [-12.49, -2.89, 6.82], [-11.24, -3.61, 6.82], [-11.27, -3.62, 10.14], [-12.52, -2.9, 10.14], [-12.51, -2.89, 13.51], [-11.26, -3.61, 13.51], [-11.26, -3.61, 16.75], [-12.51, -2.89, 16.75], [-12.51, -2.9, 20.11], [-11.26, -3.62, 20.11], [-11.27, -3.63, 23.38], [-12.52, -2.91, 23.38], [-8.74, -5.06, 6.82], [-15.0, -1.44, 6.82], [-15.02, -1.45, 10.14], [-8.77, -5.07, 10.14], [-8.76, -5.06, 13.51], [-15.01, -1.44, 13.51], [-15.01, -1.44, 16.75], [-8.76, -5.06, 16.75], [-8.76, -5.07, 20.11], [-15.01, -1.45, 20.11], [-15.02, -1.46, 23.37], [-8.76, -5.08, 23.36], [-10.53, -3.36, 37.98], [-11.01, -0.66, 37.62], [-13.42, -3.14, 37.18], [-6.34, -4.68, 37.28], [-12.33, -1.14, 35.37], [-10.65, -3.42, 35.2], [-7.69, -5.17, 34.71], [-13.55, -3.12, 34.52], [-6.55, -3.19, 32.85], [-12.39, -1.12, 32.67], [-6.09, 2.89, 32.16], [-7.76, -5.16, 31.98], [-13.69, -1.62, 30.31], [-6.62, -3.18, 30.11], [-11.17, -0.59, 29.62], [-6.15, 2.91, 29.45], [-7.98, -3.67, 27.55], [-13.82, -1.59, 27.65], [-10.82, -3.36, 27.19], [-11.29, -0.65, 26.84], [-5.1, -2.63, 37.98], [-5.59, 0.06, 37.62], [-8.0, -2.41, 37.18], [-8.42, 0.38, 37.28], [-6.91, -0.42, 35.37], [-5.23, -2.7, 35.2], [-9.77, -0.12, 34.71], [-8.13, -2.4, 34.52], [-8.63, 1.87, 32.85], [-6.97, -0.4, 32.67], [-9.42, -2.89, 32.16], [-9.85, -0.11, 31.98], [-8.27, -0.9, 30.31], [-8.71, 1.88, 30.11], [-5.74, 0.13, 29.62], [-9.49, -2.87, 29.44], [-10.06, 1.39, 27.56], [-8.4, -0.87, 27.64], [-5.39, -2.64, 27.2], [-5.87, 0.06, 26.85], [-7.19, 2.42, 37.98], [-8.92, -5.72, 37.62], [-2.58, -1.69, 37.18], [-3.0, 1.1, 37.28], [-1.49, 0.31, 35.37], [-7.32, 2.36, 35.2], [-4.35, 0.61, 34.71], [-2.71, -1.68, 34.52], [-11.97, -3.91, 32.85], [-1.55, 0.32, 32.67], [-4.0, -2.17, 32.16], [-4.43, 0.62, 31.98], [-2.84, -0.17, 30.32], [-12.05, -3.9, 30.11], [-9.08, -5.65, 29.62], [-4.06, -2.15, 29.45], [-4.64, 2.11, 27.56], [-2.98, -0.15, 27.66], [-7.47, 2.43, 27.19], [-9.21, -5.71, 26.85]], "relaxed_positions_A": [[-13.75, -0.72, 6.82], [-12.49, -1.44, 6.82], [-12.52, -1.45, 10.14], [-13.77, -0.73, 10.14], [-13.76, -0.72, 13.51], [-12.51, -1.44, 13.51], [-12.51, -1.44, 16.75], [-13.76, -0.72, 16.75], [-13.76, -0.73, 20.07], [-12.51, -1.45, 20.07], [-12.53, -1.46, 23.38], [-13.78, -0.74, 23.4], [-9.99, -2.89, 6.82], [-8.74, -3.61, 6.82], [-8.77, -3.62, 10.14], [-10.02, -2.9, 10.14], [-10.01, -2.89, 13.51], [-8.76, -3.61, 13.51], [-8.76, -3.61, 16.75], [-10.01, -2.89, 16.75], [-10.01, -2.9, 20.07], [-8.76, -3.62, 20.07], [-8.77, -3.63, 23.4], [-10.03, -2.9, 23.43], [-11.24, -0.72, 6.82], [-9.99, -1.44, 6.82], [-10.02, -1.45, 10.14], [-11.27, -0.73, 10.14], [-11.26, -0.72, 13.51], [-10.01, -1.44, 13.51], [-10.01, -1.44, 16.75], [-11.26, -0.72, 16.75], [-11.26, -0.73, 20.08], [-10.01, -1.45, 20.08], [-10.03, -1.46, 23.41], [-11.28, -0.73, 23.37], [-4.99, -2.89, 6.82], [-11.24, 0.72, 6.82], [-11.27, 0.71, 10.14], [-5.01, -2.9, 10.14], [-5.0, -2.89, 13.51], [-11.26, 0.72, 13.51], [-11.26, 0.72, 16.75], [-5.0, -2.89, 16.75], [-5.0, -2.9, 20.08], [-11.26, 0.71, 20.08], [-11.27, 0.71, 23.43], [-5.02, -2.9, 23.5], [-7.49, -2.89, 6.82], [-6.24, -3.61, 6.82], [-6.27, -3.62, 10.14], [-7.52, -2.9, 10.14], [-7.51, -2.89, 13.51], [-6.26, -3.61, 13.51], [-6.26, -3.61, 16.75], [-7.51, -2.89, 16.75], [-7.51, -2.9, 20.08], [-6.25, -3.62, 20.08], [-6.27, -3.63, 23.44], [-7.52, -2.9, 23.42], [-8.74, -0.72, 6.82], [-7.49, -1.44, 6.82], [-7.52, -1.45, 10.14], [-8.77, -0.73, 10.14], [-8.76, -0.72, 13.51], [-7.51, -1.44, 13.51], [-7.51, -1.44, 16.75], [-8.76, -0.72, 16.75], [-8.76, -0.73, 20.08], [-7.51, -1.45, 20.08], [-7.52, -1.46, 23.41], [-8.77, -0.74, 23.42], [-9.99, 1.44, 6.82], [-8.74, 0.72, 6.82], [-8.77, 0.71, 10.14], [-10.02, 1.44, 10.14], [-10.01, 1.44, 13.51], [-8.76, 0.72, 13.51], [-8.76, 0.72, 16.75], [-10.01, 1.44, 16.75], [-10.01, 1.44, 20.07], [-8.76, 0.71, 20.07], [-8.77, 0.71, 23.41], [-10.02, 1.43, 23.41], [-6.24, -0.72, 6.82], [-4.99, -1.44, 6.82], [-5.01, -1.45, 10.14], [-6.27, -0.73, 10.14], [-6.26, -0.72, 13.51], [-5.0, -1.44, 13.51], [-5.0, -1.44, 16.75], [-6.26, -0.72, 16.75], [-6.25, -0.73, 20.07], [-5.0, -1.45, 20.07], [-5.02, -1.45, 23.42], [-6.27, -0.74, 23.37], [-7.49, 1.44, 6.82], [-6.24, 0.72, 6.82], [-6.27, 0.71, 10.14], [-7.52, 1.44, 10.14], [-7.51, 1.44, 13.51], [-6.26, 0.72, 13.51], [-6.26, 0.72, 16.75], [-7.51, 1.44, 16.75], [-7.51, 1.44, 20.07], [-6.25, 0.71, 20.07], [-6.27, 0.71, 23.38], [-7.52, 1.43, 23.41], [-1.23, -0.72, 6.82], [-7.49, 2.89, 6.82], [-7.52, 2.88, 10.14], [-1.26, -0.73, 10.14], [-1.25, -0.72, 13.51], [-7.51, 2.89, 13.51], [-7.51, 2.89, 16.75], [-1.25, -0.72, 16.75], [-1.25, -0.73, 20.07], [-7.51, 2.88, 20.07], [-7.52, 2.88, 23.36], [-1.27, -0.74, 23.35], [-3.74, -0.72, 6.82], [-2.49, -1.44, 6.82], [-2.51, -1.45, 10.14], [-3.76, -0.73, 10.14], [-3.75, -0.72, 13.51], [-2.5, -1.44, 13.51], [-2.5, -1.44, 16.75], [-3.75, -0.72, 16.75], [-3.75, -0.73, 20.07], [-2.5, -1.45, 20.07], [-2.52, -1.46, 23.38], [-3.77, -0.74, 23.38], [-4.99, 1.44, 6.82], [-3.74, 0.72, 6.82], [-3.76, 0.71, 10.14], [-5.01, 1.44, 10.14], [-5.0, 1.44, 13.51], [-3.75, 0.72, 13.51], [-3.75, 0.72, 16.75], [-5.0, 1.44, 16.75], [-5.0, 1.44, 20.07], [-3.75, 0.71, 20.07], [-3.77, 0.71, 23.36], [-5.02, 1.43, 23.35], [-15.0, -2.89, 6.82], [-13.75, -3.61, 6.82], [-5.01, 2.88, 10.14], [-6.27, 3.6, 10.14], [-6.26, 3.61, 13.51], [-13.76, -3.61, 13.51], [-13.76, -3.61, 16.75], [-6.26, 3.61, 16.75], [-6.25, 3.6, 20.07], [-5.0, 2.88, 20.07], [-5.02, 2.88, 23.36], [-6.27, 3.6, 23.35], [-11.24, -5.06, 6.82], [-9.99, -5.78, 6.82], [-1.26, 0.71, 10.14], [-2.51, 1.44, 10.14], [-2.5, 1.44, 13.51], [-10.01, -5.78, 13.51], [-10.01, -5.78, 16.75], [-2.5, 1.44, 16.75], [-2.5, 1.44, 20.07], [-1.25, 0.71, 20.07], [-1.26, 0.71, 23.35], [-2.52, 1.43, 23.35], [-12.49, -2.89, 6.82], [-11.24, -3.61, 6.82], [-11.27, -3.62, 10.14], [-12.52, -2.9, 10.14], [-12.51, -2.89, 13.51], [-11.26, -3.61, 13.51], [-11.26, -3.61, 16.75], [-12.51, -2.89, 16.75], [-12.51, -2.9, 20.07], [-11.26, -3.62, 20.07], [-11.28, -3.63, 23.37], [-12.53, -2.9, 23.37], [-8.74, -5.06, 6.82], [-15.0, -1.44, 6.82], [-15.02, -1.45, 10.14], [-8.77, -5.07, 10.14], [-8.76, -5.06, 13.51], [-15.01, -1.44, 13.51], [-15.01, -1.44, 16.75], [-8.76, -5.06, 16.75], [-8.76, -5.07, 20.07], [-15.01, -1.45, 20.07], [-15.03, -1.46, 23.37], [-8.77, -5.07, 23.35], [-10.55, -3.33, 37.91], [-11.03, -0.64, 37.54], [-13.45, -3.11, 37.1], [-6.36, -4.65, 37.2], [-12.36, -1.11, 35.3], [-10.68, -3.4, 35.13], [-7.71, -5.15, 34.63], [-13.58, -3.1, 34.44], [-6.57, -3.16, 32.77], [-12.41, -1.1, 32.59], [-6.11, 2.91, 32.08], [-7.79, -5.14, 31.9], [-13.7, -1.61, 30.24], [-6.64, -3.17, 30.02], [-11.16, -0.6, 29.55], [-6.15, 2.9, 29.36], [-7.94, -3.67, 27.44], [-13.82, -1.62, 27.57], [-10.79, -3.35, 27.09], [-11.29, -0.66, 26.79], [-5.13, -2.61, 37.91], [-5.61, 0.08, 37.54], [-8.03, -2.39, 37.1], [-8.45, 0.41, 37.2], [-6.94, -0.39, 35.3], [-5.26, -2.68, 35.13], [-9.8, -0.09, 34.63], [-8.16, -2.37, 34.44], [-8.66, 1.9, 32.77], [-6.99, -0.38, 32.59], [-9.45, -2.87, 32.08], [-9.87, -0.08, 31.9], [-8.28, -0.89, 30.24], [-8.72, 1.88, 30.02], [-5.74, 0.12, 29.54], [-9.48, -2.88, 29.36], [-10.02, 1.38, 27.44], [-8.4, -0.9, 27.57], [-5.36, -2.63, 27.08], [-5.87, 0.06, 26.79], [-7.21, 2.45, 37.91], [-8.95, -5.7, 37.54], [-2.6, -1.67, 37.1], [-3.03, 1.13, 37.2], [-1.51, 0.33, 35.3], [-7.34, 2.38, 35.13], [-4.38, 0.63, 34.63], [-2.74, -1.65, 34.44], [-11.99, -3.88, 32.77], [-1.57, 0.34, 32.59], [-4.03, -2.14, 32.08], [-4.45, 0.64, 31.9], [-2.85, -0.17, 30.24], [-12.06, -3.89, 30.03], [-9.08, -5.66, 29.54], [-4.06, -2.16, 29.36], [-4.6, 2.1, 27.44], [-2.98, -0.18, 27.57], [-7.45, 2.42, 27.09], [-9.2, -5.71, 26.79]], "largest_force_eV_per_A": 0.04}, "run_times": ["structure search with the learned potential PET-MAD and D3 (252 atoms): 1,100 s on 16 vCPUs (AMD EPYC).", "r²SCAN+rVV10 potentials and edges of a bulk crystal in our DFT code (4 atoms): 3 s on 16 vCPUs (AMD EPYC).", "HSE06 band edges of a bulk crystal in our DFT code (4 atoms): 4 s on 16 vCPUs (AMD EPYC).", "r²SCAN+rVV10 relaxation of a slab in our DFT code, 3 runs (60 to 252 atoms): 33 to 232 s each on 16 vCPUs (AMD EPYC).", "r²SCAN+rVV10 single point of a slab in our DFT code, 3 runs (60 to 252 atoms): 84 to 311 s each on 16 vCPUs (AMD EPYC, Intel Xeon)."]}